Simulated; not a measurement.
{"film": "amorphous In–Ga–Zn oxide (In:Ga:Zn = 2:1:1)", "defect": "one added F", "method": "Plane-wave PAW DFT in our DFT code, at the one k-point (¼, ¼, ¼) and at the film's own fixed lattice. r²SCAN found the structures, with the middle of a smooth cutoff at 330 eV in the searches and then at 540 eV. HSE06, DD-PBE0 and HISS are single points at those structures, at 510 eV. DD-PBE0 has 1/ε∞ = 0.267 of exact exchange, by the film's calculated ε∞, and HISS is a double range-separated hybrid. An even number of electrons was relaxed without spin, and then tested for a lower magnetic state in r²SCAN, but not in the hybrids. \"HSE06, relaxed\" is no single point, but has each structure converged again in HSE06. At each charge DFT relaxed starting structures about the site. Where a first round of those gave a form of the wanted sort, with an even number of electrons, a learned potential proposed more. The lowest form of that sort was taken, which needn't be the lowest in the cell. Where hops were searched, it then settled, step by step, into any lower minimum that it reaches with its charge kept, either over less than 0.2 eV or, if that minimum is no hop away, by a way no higher than its lowest hop. The film wasn't annealed about it. Only the ion F⁻ was searched, between the film's atoms or in the place of an O that it pushes out. The first starts lay within about 3.5 Å of the chosen O, and were followed wherever they relaxed to. A hop moves the defect by over 1.5 Å, or changes which anions are bonded to each other. It keeps its charge all the way, and in r²SCAN has a barrier back of at least 0.15 eV. Ways on which the charge leaves for a band weren't aimed at, and don't count. A move of under 2.5 Å counts only if the ion both loses a metal and gains one. Changing places with an O was hardly searched. A hop may only cross the void that it's in, and leaving that can take several times as much, so the lowest doesn't show how mobile it is. A hop's barrier is r²SCAN's highest saddle over the start, with no zero-point energy or correction for images. Where it has several, those within 0.1 eV of that one were tested too, and some lower ones, as where its prefactor is large. Its rate adds the waiting time over any of them that lengthens the wait by a quarter or more in some method. An untested one may still be the slowest. A rate is along that one way, and counts no time in any minimum but the start. A hop's end may fall further. A single hop may be undone, so these aren't the activation energies of diffusion. Rates are from harmonic transition-state theory with quantum modes and no thermal expansion, times Skodje and Truhlar's tunnelling factor for a parabolic barrier. A prefactor is one saddle's rate divided by exp(−barrier/kT), so it includes the zero-point energy, which the barrier leaves out. Every method's rate has r²SCAN's prefactor, in which any other mode within 15 cm⁻¹ of zero counts as 15. A hop is a site's lowest of its sort in r²SCAN, even where the defect would sooner ionise. A site has no value where none of that sort was converged, and may have none where its search suggests a lower one, so those that have one needn't be typical. Nor has it one in a method in which the hop is shallow, with a filled level at its start or a counted saddle over the conduction edge or within 0.3 eV of it. Of a site's hops that end with the same sort of bonds among anions, only the lowest counts, and none does where a lower way was left unjoined. Two sites that lead to one form and hop count once. Each quantity is over the sites that have it in all the methods shown, if there are at least four, and a method that lacks over a fifth of its sites isn't shown. Any groups are by the metals about the defect's anion at the start.", "film's_making": "The film is modelled by 8 cubic, periodic and stoichiometric cells of 171 atoms, with no surface and no hydrogen of their own. A learned potential cooled each from a melt, at 10 K/ps from 1,900 to 700 K, at no pressure. r²SCAN relaxed the cells to zero pressure, though a cube keeps a shear stress of about 1 GPa, and aged them: it put a vacancy (neutral, and +2) or a proton at each O, or a hydride beside each metal atom, relaxed, undid that and relaxed again, and kept any form that was over 0.04 eV lower with no O–O or metal–metal bond. A wider search can still find lower ones. A sputtered or ALD film isn't made so, and its structure may differ.", "known_errors": {"hops": "At 14 sites of seven such defects in two compositions, r²SCAN's search was repeated with about twice the starts and paths. Two, of F and Cl in an O's place, found lower starts and hadn't ended. Of the others' 14 lowest barriers, eight stayed within 0.05 eV, and six fell, by 3 to 23%, so a lower hop is often missed. Converged again in cells four times as large, in r²SCAN at the lower cutoff, 13 barriers moved by 0.06 eV (root mean square; 4% of their mean), and one of them by about 20%. Another, which moves 26 atoms, didn't converge there. At the same structures, 94 r²SCAN barriers, none of them O₂'s, differed in VASP by 0.05 eV (root mean square; 4% of their mean), and the oxide ion's by 9%. Against the RPA at the same structures, 131 barriers of F, Cl, N₂ and the oxide ion differed by 8% in r²SCAN, 4% in HSE06, 5% in DD-PBE0 and 14% in HISS (root mean squares, over their mean of 1.3 eV). These defects' prefactors weren't tested, and nor was the harmonic approximation."}, "lab_check": {"hops": "We know of no measured barrier or rate that is surely this defect's, so these values are unchecked."}, "density_g/cm³": 6.1, "sites": "16 in 8 cells, each an O that was chosen at random, apart from its cell's others", "of_which_are_in_a_lower_form_of_their_cell,_to_which_the_defect_led,_and_needn't_be_typical": 2, "sites_at_which_a_hop_was_found,_by_charge": {"−1": 16}, "the barrier of the lowest hop found at charge −1 (F moves to another place), in eV": {"sites": 16, "mean": {"r²SCAN": 0.97, "HSE06": 0.97, "DD-PBE0": 0.97, "HISS": 1.01, "HSE06, relaxed": 0.97}, "standard_deviation": {"r²SCAN": 0.32, "HSE06": 0.36, "DD-PBE0": 0.36, "HISS": 0.41, "HSE06, relaxed": 0.35}, "least": {"r²SCAN": 0.36, "HSE06": 0.3, "DD-PBE0": 0.29, "HISS": 0.2, "HSE06, relaxed": 0.34}, "most": {"r²SCAN": 1.42, "HSE06": 1.43, "DD-PBE0": 1.43, "HISS": 1.48, "HSE06, relaxed": 1.42}, "HSE06's_mean_by_the_metals": {"In2": "0.80 at 3 sites", "InGa": "0.94 at 3 sites", "InGaZn": "1.02 at 3 sites"}}, "log10 of the rate per second of the lowest hop found at charge −1 (F moves to another place), at 100 °C": {"sites": 16, "mean": {"r²SCAN": -0.3, "HSE06": -0.3, "DD-PBE0": -0.4, "HISS": -0.8, "HSE06, relaxed": -0.4}, "standard_deviation": {"r²SCAN": 4.2, "HSE06": 4.6, "DD-PBE0": 4.6, "HISS": 5.2, "HSE06, relaxed": 4.5}}, "log10 of the rate per second of the lowest hop found at charge −1 (F moves to another place), at 250 °C": {"sites": 16, "mean": {"r²SCAN": 3.5, "HSE06": 3.4, "DD-PBE0": 3.4, "HISS": 3.1, "HSE06, relaxed": 3.4}, "standard_deviation": {"r²SCAN": 3.0, "HSE06": 3.2, "DD-PBE0": 3.3, "HISS": 3.7, "HSE06, relaxed": 3.2}}, "log10 of the rate per second of the lowest hop found at charge −1 (F moves to another place), at 400 °C": {"sites": 16, "mean": {"r²SCAN": 5.5, "HSE06": 5.5, "DD-PBE0": 5.5, "HISS": 5.2, "HSE06, relaxed": 5.5}, "standard_deviation": {"r²SCAN": 2.3, "HSE06": 2.5, "DD-PBE0": 2.6, "HISS": 2.9, "HSE06, relaxed": 2.5}}}